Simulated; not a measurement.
{"property": "wetting of a surface by a metal: the energies of its first pseudomorphic layers", "metal": "Pb", "substrate": "Zr(0001)", "series": ["Whole layers on Zr(0001), by the metal", "Whole layers of Pb, by the substrate"], "slab": "The slab was cut from the bulk crystal, and its lowest 2 atoms are held. Its cell has 8 atoms.", "method": "Plane-wave PAW DFT, with a dipole correction, a 15×15 k-mesh and 0.15 eV of Gaussian smearing, from which the energies are extrapolated to none. r²SCAN+rVV10 (cutoff 450 eV) chose the structures. PBEsol (420 eV), rev-vdW-DF2 (420 eV) and RPBE (420 eV) relaxed those again wherever they give a value, with no wider search. Each of these has its own lattice constant, with r²SCAN+rVV10's c/a. In the DFT code each final energy had a search for lower electronic states with collinear spins, which doesn't try every magnetic order. There is no spin–orbit, zero-point or thermal term, and no vibrations were calculated. The free atom is in each method's lowest state, which needn't be the real atom's.", "search": "Each layer has one atom in the face's smallest cell. It was relaxed from each deep hollow of the best stack so far. Each method then relaxed the best again from a shifted start with no symmetry, while the other places may be saddles. The buried layer began as the first, with its atom and the substrate's top one swapped. The face's smallest cell allows nothing with a longer period, such as a slightly denser or looser layer, a dislocation, a ripple, or an alloy or antiferromagnetic order within a layer, any of which could lie lower. The clean face is unreconstructed too, which favours wetting where the real one reconstructs.", "definitions": "A layer's energy is the best stack's with it less the best without it, for each atom, over the unstrained bulk metal. If the first is negative, a whole layer is lower than large islands on this bare surface, so the metal wets it in equilibrium. If it's positive, this pseudomorphic layer alone doesn't wet.", "known_errors": "This method missed our own mark against measurements. In r²SCAN+rVV10 the first layer's sign gave the observed growth in 29 of 35 pairs, and wrongly said 'wets' in 1 and 'does not wet' in 5, while guessing that metals alone are wetted gets 29. Most of the latter misses are cobalt's. Real growth needn't be in equilibrium, and no nitride or carbide was among those pairs. On twelve of their own faces, metals' layers, which should be zero, were within 0.04 eV of it (about 1% of their cohesive energies). The smallest cell can hold a layer that isn't stable. Growing a stack layer by layer can miss a lower one. ", "doubts": ["Some of these results are doubtful; see the notes after them."], "layers'_energies_over_the_bulk_metal_eV": {"layer 1": {"r²SCAN+rVV10": -0.87, "PBEsol": -0.77, "rev-vdW-DF2": -0.71, "RPBE": -0.72}, "layer 2": {"r²SCAN+rVV10": 0.13, "PBEsol": 0.25, "rev-vdW-DF2": 0.27, "RPBE": 0.28}, "layer 3": {"r²SCAN+rVV10": 0.06, "PBEsol": 0.09, "rev-vdW-DF2": 0.11, "RPBE": 0.09}}, "agreement_on_the_sign": {"layer 1": "all 4 methods agree", "layer 2": "all 4 methods agree", "layer 3": "all 4 methods agree"}, "first_layer's_change_of_the_surface_energy_J_per_m2": {"r²SCAN+rVV10": -1.53, "PBEsol": -1.41, "rev-vdW-DF2": -1.28, "RPBE": -1.25}, "first_layer's_binding_against_free_atoms_eV": {"r²SCAN+rVV10": 3.97, "PBEsol": 4.12, "rev-vdW-DF2": 3.86, "RPBE": 3.22}, "first_layer_buried_under_the_substrate's_top_layer_over_lying_on_it_eV": {"r²SCAN+rVV10": 0.6, "PBEsol": 0.69, "rev-vdW-DF2": 0.74, "RPBE": 0.77}, "free_atom's_unpaired_electrons": {"r²SCAN+rVV10": 2.0, "PBEsol": 2.0, "rev-vdW-DF2": 2.0, "RPBE": 2.0}, "bulk_metal_cohesive_energy_eV": {"r²SCAN+rVV10": 3.1, "PBEsol": 3.35, "rev-vdW-DF2": 3.15, "RPBE": 2.5}, "in_r²SCAN+rVV10": {"surface_cell_ang": [[3.234, 0.0], [1.617, 2.8]], "bulk_metal": "fcc, with a = 4.953 Å", "principal_strains_of_the_layers_percent": {"against its own fcc (111)": [-7.7, -7.7]}, "clean_slab": {"work_function_eV": 4.08}, "with 1 layer": {"neighbours_beneath_from_the_first_layer_up": ["3 Zr at 3.31 Å"], "top_layer's_other_places_over_this_one_eV": {"3 Zr at 3.31 Å, and straight above Zr at a depth of 5.24 Å": 0.05}, "Hirshfeld_moments_from_the_first_layer_up_muB": [0.0], "work_function_eV": 4.52, "atoms_ang": ["Zr 0.000 0.000 2.000", "Zr 3.234 1.867 4.569", "Zr 0.001 -0.001 7.168", "Zr 3.235 1.865 9.747", "Zr 0.002 -0.002 12.299", "Zr 3.236 1.865 14.880", "Zr 0.003 -0.003 17.465", "Zr 3.237 1.864 19.969", "Pb 6.472 3.730 22.706"]}, "with 2 layers": {"neighbours_beneath_from_the_first_layer_up": ["2 Zr at 3.17 Å and 1 Zr at 3.18 Å", "1 Pb at 3.07 Å, and straight above Pb at a depth of 3.07 Å"], "Hirshfeld_moments_from_the_first_layer_up_muB": [0.0, 0.0], "work_function_eV": 3.56, "atoms_ang": ["Zr 0.000 0.000 2.000", "Zr 3.234 1.867 4.569", "Zr 0.000 0.000 7.170", "Zr 3.233 1.867 9.744", "Zr -0.001 0.000 12.300", "Zr 3.232 1.867 14.881", "Zr -0.002 0.000 17.452", "Zr 3.231 1.867 19.989", "Pb 6.464 3.735 22.557", "Pb 6.465 3.735 25.627"]}, "with 3 layers": {"neighbours_beneath_from_the_first_layer_up": ["2 Zr at 3.22 Å and 1 Zr at 3.23 Å", "1 Pb at 3.21 Å", "1 Pb at 3.24 Å"], "Hirshfeld_moments_from_the_first_layer_up_muB": [0.0, 0.0, 0.0], "work_function_eV": 3.81, "atoms_ang": ["Zr 0.000 0.000 2.000", "Zr 3.234 1.867 4.569", "Zr 0.001 -0.003 7.168", "Zr 3.236 1.860 9.747", "Zr 0.003 -0.009 12.298", "Zr 3.239 1.856 14.882", "Zr 0.003 -0.016 17.471", "Zr 3.237 1.850 19.979", "Pb 6.463 3.713 22.608", "Pb 6.799 3.890 25.798", "Pb 6.025 3.472 28.919"]}, "with the buried layer": {"top_atoms_ang": ["Zr 3.235 1.879 14.891", "Zr 0.002 0.013 17.412", "Pb 3.235 1.881 19.994", "Zr 4.852 2.814 22.521"]}}, "notes_on_the_results": {"doubts": ["The program questioned the state or energy of the stack of 3 in rev-vdW-DF2 (density_in_vacuum), the free atom in PBEsol (fractionally_occupied_shell) and the free atom in rev-vdW-DF2 (fractionally_occupied_shell).", "The clean slab is magnetic in r²SCAN+rVV10 and RPBE, which may be an artefact, and the energies there include whatever of that magnetism the metal quenches.", "With the stack of 3, a layer moved from r²SCAN+rVV10's structure by 0.9 Å in PBEsol, 0.8 Å in rev-vdW-DF2 and 1.0 Å in RPBE, so that energy is of another structure, which also affects any that is counted from it."]}, "run_times": ["r²SCAN+rVV10 relaxation of a bulk metal in the DFT code, 2 runs (1 to 2 atoms): 9 to 15 s each on 8 vCPUs (AMD EPYC).", "r²SCAN+rVV10 relaxation of a clean slab (8 atoms): 281 s on 16 vCPUs (AMD EPYC).", "r²SCAN+rVV10 relaxation of whole layers, with the search for lower states, in the DFT code, 12 runs (9 to 11 atoms): 469 to 1,345 s each on 8 vCPUs (AMD EPYC).", "r²SCAN+rVV10 relaxation of whole layers from a shifted start, with no symmetry, in the DFT code, 4 runs (9 to 11 atoms): 185 to 645 s each on 8 vCPUs (AMD EPYC).", "PBEsol relaxation of a bulk metal in the DFT code, 2 runs (1 to 2 atoms): 6 to 10 s each on 8 vCPUs (AMD EPYC).", "PBEsol relaxation of a clean slab (8 atoms): 15 s on 16 vCPUs (AMD EPYC).", "PBEsol relaxation of whole layers, with the search for lower states, in the DFT code, 4 runs (9 to 11 atoms): 171 to 679 s each on 8 vCPUs (AMD EPYC).", "PBEsol relaxation of whole layers from a shifted start, with no symmetry, in the DFT code, 4 runs (9 to 11 atoms): 99 to 159 s each on 8 vCPUs (AMD EPYC).", "rev-vdW-DF2 relaxation of a bulk metal in the DFT code, 2 runs (1 to 2 atoms): 8 to 14 s each on 8 vCPUs (AMD EPYC).", "rev-vdW-DF2 relaxation of a clean slab (8 atoms): 19 s on 16 vCPUs (AMD EPYC).", "rev-vdW-DF2 relaxation of whole layers, with the search for lower states, in the DFT code, 4 runs (9 to 11 atoms): 179 to 343 s each on 8 vCPUs (AMD EPYC).", "rev-vdW-DF2 relaxation of whole layers from a shifted start, with no symmetry, in the DFT code, 4 runs (9 to 11 atoms): 66 to 154 s each on 8 vCPUs (AMD EPYC).", "RPBE relaxation of a bulk metal in the DFT code, 2 runs (1 to 2 atoms): 7 to 9 s each on 8 vCPUs (AMD EPYC).", "RPBE relaxation of a clean slab (8 atoms): 21 s on 16 vCPUs (AMD EPYC).", "RPBE relaxation of whole layers, with the search for lower states, in the DFT code, 4 runs (9 to 11 atoms): 278 to 799 s each on 8 vCPUs (AMD EPYC).", "RPBE relaxation of whole layers from a shifted start, with no symmetry, in the DFT code, 4 runs (9 to 11 atoms): 203 to 428 s each on 8 vCPUs (AMD EPYC).", "r²SCAN+rVV10 single point of a clean slab, with the search for lower states, in the DFT code (8 atoms): 159 s on 16 vCPUs (AMD EPYC).", "r²SCAN+rVV10 states of a free atom in the DFT code (1 atoms): 122 s on 8 vCPUs (AMD EPYC).", "PBEsol single point of a clean slab, with the search for lower states, in the DFT code (8 atoms): 40 s on 16 vCPUs (AMD EPYC).", "PBEsol states of a free atom in the DFT code (1 atoms): 67 s on 8 vCPUs (AMD EPYC).", "rev-vdW-DF2 single point of a clean slab, with the search for lower states, in the DFT code (8 atoms): 49 s on 16 vCPUs (AMD EPYC).", "rev-vdW-DF2 states of a free atom in the DFT code (1 atoms): 44 s on 8 vCPUs (AMD EPYC).", "RPBE single point of a clean slab, with the search for lower states, in the DFT code (8 atoms): 95 s on 16 vCPUs (AMD EPYC).", "RPBE states of a free atom in the DFT code (1 atoms): 34 s on 8 vCPUs (AMD EPYC)."]}